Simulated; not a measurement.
{"formula": "UZrRh6", "space_group": "P4/mmm", "property": "plasma frequency and Fermi velocity", "method": {"name": "r²SCAN", "program": "The DFT code and BoltzTraP2 26.3.1", "known_error": "In our tests on 28 metals, its plasma frequencies missed the measured ones by 13% in the median and were mostly too high, most of all in the magnets Fe and FeSn, at 1.7 and 2.6 times the measured."}, "notes": ["BoltzTraP2 interpolated the bands from 415 irreducible k-points. The sums over the Fermi surface are at 300 K, without spin–orbit coupling. The plasma frequency is Drude's, unscreened. All electrons are taken to have one mean free path λ, which isn't calculated. Correlations that make electrons heavier are left out.", "In reality an actinide's 5f bands are much changed by spin–orbit coupling and by correlation, which are left out, so these figures are only a rough guide wherever those bands reach the Fermi level.", "The remaining notes are on the crystal's structure and ground state.", "DFT can miss strong correlation in the 5f bands of uranium, so the real states at the Fermi level may be quite different."], "structure": {"cell": {"a": 5.589, "c": 3.964}, "sites": [["U", "1a", 0, 0, 0], ["Zr", "1c", 0.5, 0.5, 0], ["Rh", "2f", 0, 0.5, 0], ["Rh", "4k", 0.2457, 0.2457, 0.5]], "relaxed_in": "r²SCAN", "starting_structure": "a guess, made by putting other elements into another crystal's structure, and relaxing or resizing it with learned potentials"}, "values": {"plasma_frequency_eV": 4.61, "rms_fermi_velocity_1e5_m_per_s": 4.45, "resistivity_times_mean_free_path_1e-16_ohm_m2": 10.7, "lowest_plasma_frequency_eV": 4.36, "highest_plasma_frequency_eV": 4.73, "resistivity_times_mean_free_path_along_best_axis_1e-16_ohm_m2": 10.3, "resistivity_times_mean_free_path_along_worst_axis_1e-16_ohm_m2": 11.4}, "ground_state": {"method": "r²SCAN", "program": "dft", "energy_above_hull_meV_per_atom": 0, "magnetic_order": "none"}, "notes_on_the_results": {"notes": ["The plasma frequency is 4.73 eV in the ab plane and 4.36 along c, with a root mean square of 4.61. On their own k-mesh, these sums have 0.64 states per eV and atom at the Fermi level.", "The resistivity times λ is 10.3 × 10⁻¹⁶ Ω m² in the ab plane and 11.4 along c, with a harmonic mean of 10.7."]}, "run_times": {"this_property": ["r²SCAN single point with band energies, 2 runs (8 atoms, 350 k-points): 17 s (bands at 165 k-points) and 18 s (bands at 70 k-points) on 4 vCPUs (Intel Xeon).", "r²SCAN single point with band energies, 3 runs (8 atoms, 350 k-points): from 13 s to 15 s (both of those: bands at 320 k-points) on 16 vCPUs (Intel Xeon), summing to 41 s.", "BoltzTraP2, band interpolation and Boltzmann transport, 3 runs (8 atoms): from 4 s (8 bands, 165 irreducible k-points) to 5 s (7 bands, 415 irreducible k-points) on 4 vCPUs (AMD EPYC), summing to 14 s.", "Together these used 14 vCPU-minutes."]}}